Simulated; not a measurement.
{"series": "Paramagnetic pairs with an interstitial F in bixbyite In₂O₃, at the charge 0", "what_changes": "its partner (a small v is a vacancy)", "about": "These values are gathered from the members' own records, and the series may have further members that aren't given here. A pair of members is compared in the methods that have both. The methods disagree on it if two put it in opposite orders, each by more than any stated margin, and it's otherwise too close to tell if one is within that margin. Signs are counted likewise. A percentage is null where the mean size is within the margin. Agreement between methods doesn't show that they're right.", "quantities": [{"quantity": "the principal hyperfine coupling of ¹¹⁵In, for the shell and along the axis where it's largest in HSE06, in MHz", "methods_and_checks": ["These are calculated by DFT in VASP, in HSE06, a dielectric-dependent PBE0, r²SCAN and PBEsol, all at HSE06's static structure, with no spin–orbit coupling. Even in the hybrids, a small isotropic part can be off by tens of per cent or more for that reason, as each record's tests on radicals show. Each cell has one k-point. For the same spin density a coupling goes as 1/S. Against measured couplings, HSE06's median error in size was 7% for nuclei other than transition-metal guests' own, which passed our check, and 39% for those, which missed it: d³ and d⁵ ions were too small, and the d⁷ and d⁸ ions of Co, Ni and Cu too large."], "members": [{"member": "Ga_In, S = 1/2", "note": "on site 1 of In's 2 kinds (6 O at a mean 2.18 Å in the crystal)", "HSE06": -54.2, "DD-PBE0": -53.3, "r²SCAN": -57.6, "PBEsol": -68.2}, {"member": "Mo_In, S = 1", "note": "on site 2 of In's 2 kinds (6 O at a mean 2.19 Å in the crystal). In PBEsol this coupling differs between the one k-point and a mesh by 49% of the larger.", "HSE06": 132.0, "DD-PBE0": 134.0, "r²SCAN": 158.0, "PBEsol": 94.9}], "agreement": {"margin": 1.0, "all methods": {"on_each_member's_sign": {"agree": 2, "disagree": 0}, "on_each_pair's_order": {"agree": 1, "disagree": 0}}, "DD-PBE0 against HSE06": {"on_each_member's_sign": {"agree": 2, "disagree": 0}, "on_each_pair's_order": {"agree": 1, "disagree": 0}, "mean_difference": 1.45, "mean_absolute_difference_as_percent_of_the_mean_size": 1.6, "mean_absolute_difference_in_changes_between_members_as_percent_of_their_mean_size": 0.6}, "r²SCAN against HSE06": {"on_each_member's_sign": {"agree": 2, "disagree": 0}, "on_each_pair's_order": {"agree": 1, "disagree": 0}, "mean_difference": 11.3, "mean_absolute_difference_as_percent_of_the_mean_size": 15.8, "mean_absolute_difference_in_changes_between_members_as_percent_of_their_mean_size": 15.8}, "PBEsol against HSE06": {"on_each_member's_sign": {"agree": 2, "disagree": 0}, "on_each_pair's_order": {"agree": 1, "disagree": 0}, "mean_difference": -25.5, "mean_absolute_difference_as_percent_of_the_mean_size": 27.4, "mean_absolute_difference_in_changes_between_members_as_percent_of_their_mean_size": 12.4}}}, {"quantity": "the principal hyperfine coupling of ¹⁷O, for the shell and along the axis where it's largest in HSE06, in MHz", "methods_and_checks": ["These are calculated by DFT in VASP, in HSE06, a dielectric-dependent PBE0, r²SCAN and PBEsol, all at HSE06's static structure, with no spin–orbit coupling. Even in the hybrids, a small isotropic part can be off by tens of per cent or more for that reason, as each record's tests on radicals show. Each cell has one k-point. For the same spin density a coupling goes as 1/S. Against measured couplings, HSE06's median error in size was 7% for nuclei other than transition-metal guests' own, which passed our check, and 39% for those, which missed it: d³ and d⁵ ions were too small, and the d⁷ and d⁸ ions of Co, Ni and Cu too large."], "members": [{"member": "Ga_In, S = 1/2", "note": "on site 1 of In's 2 kinds (6 O at a mean 2.18 Å in the crystal)", "HSE06": -309.0, "DD-PBE0": -306.0, "r²SCAN": -341.0, "PBEsol": -231.0}, {"member": "Mo_In, S = 1", "note": "on site 2 of In's 2 kinds (6 O at a mean 2.19 Å in the crystal)", "HSE06": -6.33, "DD-PBE0": -6.38, "r²SCAN": -8.72, "PBEsol": -6.97}], "agreement": {"margin": 1.0, "all methods": {"on_each_member's_sign": {"agree": 2, "disagree": 0}, "on_each_pair's_order": {"agree": 1, "disagree": 0}}, "DD-PBE0 against HSE06": {"on_each_member's_sign": {"agree": 2, "disagree": 0}, "on_each_pair's_order": {"agree": 1, "disagree": 0}, "mean_difference": 1.48, "mean_absolute_difference_as_percent_of_the_mean_size": 1.0, "mean_absolute_difference_in_changes_between_members_as_percent_of_their_mean_size": 1.0}, "r²SCAN against HSE06": {"on_each_member's_sign": {"agree": 2, "disagree": 0}, "on_each_pair's_order": {"agree": 1, "disagree": 0}, "mean_difference": -17.2, "mean_absolute_difference_as_percent_of_the_mean_size": 10.9, "mean_absolute_difference_in_changes_between_members_as_percent_of_their_mean_size": 9.8}, "PBEsol against HSE06": {"on_each_member's_sign": {"agree": 2, "disagree": 0}, "on_each_pair's_order": {"agree": 1, "disagree": 0}, "mean_difference": 38.7, "mean_absolute_difference_as_percent_of_the_mean_size": 24.9, "mean_absolute_difference_in_changes_between_members_as_percent_of_their_mean_size": 26.0}}}]}